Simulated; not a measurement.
{"series": "Reactions of Ir(CH2CHCH2)(CO)2 in the gas: oxidative addition", "what_changes": "the other molecule", "about": "These values are gathered from the members' own records, and the series may have further members that aren't given here. A pair of members is compared in the methods that have both. The methods disagree on it if two put it in opposite orders, each by more than any stated margin, and it's otherwise too close to tell if one is within that margin. Signs are counted likewise. A percentage is null where the mean size is within the margin. Agreement between methods doesn't show that they're right.", "quantities": [{"quantity": "the reaction's enthalpy at 298 K, in kJ/mol", "methods_and_checks": ["Single points in def2-TZVPD in PySCF, on ωB97X-D3(BJ) structures (or in a few cases ωB97X-V's) that the learned potential OrbMol-v2 proposed, with harmonic thermal terms. Each is one reaction of free molecules in the gas, which was listed by rule, and the pair may react faster in another way. Against measurements on small molecules, ωB97M-V missed three of our five marks. Its reaction enthalpies are off by 7 kJ/mol on average (8%) in 27 cases with no transition metal, which passed, and by 20 (24%) in 14 with one, which missed. Its 16 rates of abstraction are off threefold on average, which passed. Its 12 other rates are off twentyfold, and their changes between like cases by 106%, which missed. The worst are its only two of transition metals: Ti(NMe2)4 with NH3 is ten million times too slow, for no known reason, and Fe(CO)4 with H2, which changes spin, 20,000 times too fast. Its 20 activation energies are off by 7 kJ/mol (42%), which missed. In that order CCSD(T), which lacks that Ti case, is off by 6%, 16%, elevenfold, eightfold and 21%. Four more cases have no calculated rate. Nearly all the rates are of silanes and germanes, and none is of Mo, W, Ru, Rh or Ir, nor of an exchange between centres, a silylation, an addition to an oxo or a transfer of O."], "members": [{"member": "Ir(CH2CHCH2)(CO)2 + CH3CH2I → Ir(CH2CHCH2)(C2H5)I(CO)2", "note": "Its own record has doubts.", "ωB97M-V": -91.8, "PW6B95-D3(BJ)": -76.8, "PBE0-D3(BJ)": -83.6, "r²SCAN-D4": -80.6}, {"member": "Ir(CH2CHCH2)(CO)2 + CH3OH → IrH(CH2CHCH2)(CH3O)(CO)2", "note": "Its own record has doubts.", "ωB97M-V": 15.2, "PW6B95-D3(BJ)": 29.8, "PBE0-D3(BJ)": 23.6, "r²SCAN-D4": 5.5}, {"member": "Ir(CH2CHCH2)(CO)2 + CH4 → IrH(CH2CHCH2)(CH3)(CO)2", "note": "Its own record has doubts.", "ωB97M-V": 39.1, "PW6B95-D3(BJ)": 60.0, "PBE0-D3(BJ)": 46.4, "r²SCAN-D4": 44.9}, {"member": "Ir(CH2CHCH2)(CO)2 + H2 → IrH2(CH2CHCH2)(CO)2", "ωB97M-V": -42.3, "PW6B95-D3(BJ)": -20.4, "PBE0-D3(BJ)": -35.5, "r²SCAN-D4": -33.3}, {"member": "Ir(CH2CHCH2)(CO)2 + H2O → IrH(CH2CHCH2)(OH)(CO)2", "note": "Its own record has doubts.", "ωB97M-V": 22.3, "PW6B95-D3(BJ)": 36.4, "PBE0-D3(BJ)": 31.0, "r²SCAN-D4": 14.2}, {"member": "Ir(CH2CHCH2)(CO)2 + HCl → IrH(CH2CHCH2)Cl(CO)2", "note": "Its own record has doubts.", "ωB97M-V": -84.7, "PW6B95-D3(BJ)": -67.2, "PBE0-D3(BJ)": -73.9, "r²SCAN-D4": -76.2}, {"member": "Ir(CH2CHCH2)(CO)2 + HI → IrH(CH2CHCH2)I(CO)2", "note": "Its own record has doubts.", "ωB97M-V": -119.4, "PW6B95-D3(BJ)": -103.8, "PBE0-D3(BJ)": -113.2, "r²SCAN-D4": -107.3}, {"member": "Ir(CH2CHCH2)(CO)2 + NH3 → IrH(CH2CHCH2)(NH2)(CO)2", "note": "Its own record has doubts.", "ωB97M-V": 41.7, "PW6B95-D3(BJ)": 56.8, "PBE0-D3(BJ)": 46.6, "r²SCAN-D4": 36.4}, {"member": "Ir(CH2CHCH2)(CO)2 + Si2H6 → Ir(CH2CHCH2)(SiH3)2(CO)2", "note": "Its own record has doubts.", "ωB97M-V": -127.9, "PW6B95-D3(BJ)": -104.0, "PBE0-D3(BJ)": -113.9, "r²SCAN-D4": -104.7}, {"member": "Ir(CH2CHCH2)(CO)2 + SiH2Cl2 → Ir(CH2CHCH2)(SiH2Cl)Cl(CO)2", "note": "Its own record has doubts.", "ωB97M-V": -44.4, "PW6B95-D3(BJ)": -29.1, "PBE0-D3(BJ)": -38.7, "r²SCAN-D4": -31.9}, {"member": "Ir(CH2CHCH2)(CO)2 + SiH2Cl2 → IrH(CH2CHCH2)(SiHCl2)(CO)2", "note": "Its own record has doubts.", "ωB97M-V": -107.6, "PW6B95-D3(BJ)": -84.9, "PBE0-D3(BJ)": -100.4, "r²SCAN-D4": -93.3}, {"member": "Ir(CH2CHCH2)(CO)2 + SiH4 → IrH(CH2CHCH2)(SiH3)(CO)2", "note": "Its own record has doubts.", "ωB97M-V": -81.1, "PW6B95-D3(BJ)": -61.1, "PBE0-D3(BJ)": -77.6, "r²SCAN-D4": -72.6}], "agreement": {"margin": 4.0, "all methods": {"on_each_member's_sign": {"agree": 12, "disagree": 0}, "on_each_pair's_order": {"agree": 62, "disagree": 0, "too_close_to_tell": 4}}, "PW6B95-D3(BJ) against ωB97M-V": {"on_each_member's_sign": {"agree": 12, "disagree": 0}, "on_each_pair's_order": {"agree": 62, "disagree": 0, "too_close_to_tell": 4}, "mean_difference": 18.1, "mean_absolute_difference_as_percent_of_the_mean_size": 26.5, "mean_absolute_difference_in_changes_between_members_as_percent_of_their_mean_size": 5.6}, "PBE0-D3(BJ) against ωB97M-V": {"on_each_member's_sign": {"agree": 12, "disagree": 0}, "on_each_pair's_order": {"agree": 62, "disagree": 0, "too_close_to_tell": 4}, "mean_difference": 7.64, "mean_absolute_difference_as_percent_of_the_mean_size": 11.2, "mean_absolute_difference_in_changes_between_members_as_percent_of_their_mean_size": 4.2}, "r²SCAN-D4 against ωB97M-V": {"on_each_member's_sign": {"agree": 12, "disagree": 0}, "on_each_pair's_order": {"agree": 62, "disagree": 0, "too_close_to_tell": 4}, "mean_difference": 6.83, "mean_absolute_difference_as_percent_of_the_mean_size": 15.7, "mean_absolute_difference_in_changes_between_members_as_percent_of_their_mean_size": 14.9}}}, {"quantity": "the enthalpy of the fastest path's highest saddle over the free reactants at 298 K, in kJ/mol", "methods_and_checks": ["Single points in def2-TZVPD in PySCF, on ωB97X-D3(BJ) structures (or in a few cases ωB97X-V's) that the learned potential OrbMol-v2 proposed, with harmonic thermal terms. Each is one reaction of free molecules in the gas, which was listed by rule, and the pair may react faster in another way. Against measurements on small molecules, ωB97M-V missed three of our five marks. Its reaction enthalpies are off by 7 kJ/mol on average (8%) in 27 cases with no transition metal, which passed, and by 20 (24%) in 14 with one, which missed. Its 16 rates of abstraction are off threefold on average, which passed. Its 12 other rates are off twentyfold, and their changes between like cases by 106%, which missed. The worst are its only two of transition metals: Ti(NMe2)4 with NH3 is ten million times too slow, for no known reason, and Fe(CO)4 with H2, which changes spin, 20,000 times too fast. Its 20 activation energies are off by 7 kJ/mol (42%), which missed. In that order CCSD(T), which lacks that Ti case, is off by 6%, 16%, elevenfold, eightfold and 21%. Four more cases have no calculated rate. Nearly all the rates are of silanes and germanes, and none is of Mo, W, Ru, Rh or Ir, nor of an exchange between centres, a silylation, an addition to an oxo or a transfer of O."], "members": [{"member": "Ir(CH2CHCH2)(CO)2 + CH3CH2I → Ir(CH2CHCH2)(C2H5)I(CO)2", "note": "Its own record has doubts.", "ωB97M-V": 139.5, "PW6B95-D3(BJ)": 133.4, "PBE0-D3(BJ)": 129.3, "r²SCAN-D4": 122.9}, {"member": "Ir(CH2CHCH2)(CO)2 + CH3OH → IrH(CH2CHCH2)(CH3O)(CO)2", "note": "Its own record has doubts.", "ωB97M-V": 132.5, "PW6B95-D3(BJ)": 141.5, "PBE0-D3(BJ)": 130.6, "r²SCAN-D4": 108.0}, {"member": "Ir(CH2CHCH2)(CO)2 + CH4 → IrH(CH2CHCH2)(CH3)(CO)2", "note": "Its own record has doubts.", "ωB97M-V": 126.4, "PW6B95-D3(BJ)": 143.1, "PBE0-D3(BJ)": 126.2, "r²SCAN-D4": 125.9}, {"member": "Ir(CH2CHCH2)(CO)2 + H2O → IrH(CH2CHCH2)(OH)(CO)2", "note": "Its own record has doubts.", "ωB97M-V": 142.6, "PW6B95-D3(BJ)": 150.4, "PBE0-D3(BJ)": 139.9, "r²SCAN-D4": 118.5}, {"member": "Ir(CH2CHCH2)(CO)2 + HCl → IrH(CH2CHCH2)Cl(CO)2", "note": "Its own record has doubts.", "ωB97M-V": 36.7, "PW6B95-D3(BJ)": 40.9, "PBE0-D3(BJ)": 28.3, "r²SCAN-D4": 18.2}, {"member": "Ir(CH2CHCH2)(CO)2 + HI → IrH(CH2CHCH2)I(CO)2", "note": "Its own record has doubts.", "ωB97M-V": -13.6, "PW6B95-D3(BJ)": -18.1, "PBE0-D3(BJ)": -30.0, "r²SCAN-D4": -34.4}, {"member": "Ir(CH2CHCH2)(CO)2 + NH3 → IrH(CH2CHCH2)(NH2)(CO)2", "note": "Its own record has doubts.", "ωB97M-V": 136.7, "PW6B95-D3(BJ)": 145.8, "PBE0-D3(BJ)": 133.1, "r²SCAN-D4": 120.9}, {"member": "Ir(CH2CHCH2)(CO)2 + Si2H6 → Ir(CH2CHCH2)(SiH3)2(CO)2", "note": "Its own record has doubts.", "ωB97M-V": 23.8, "PW6B95-D3(BJ)": 21.4, "PBE0-D3(BJ)": 19.1, "r²SCAN-D4": 23.3}, {"member": "Ir(CH2CHCH2)(CO)2 + SiH2Cl2 → Ir(CH2CHCH2)(SiH2Cl)Cl(CO)2", "note": "Its own record has doubts.", "ωB97M-V": 58.0, "PW6B95-D3(BJ)": 60.9, "PBE0-D3(BJ)": 55.0, "r²SCAN-D4": 55.9}, {"member": "Ir(CH2CHCH2)(CO)2 + SiH2Cl2 → IrH(CH2CHCH2)(SiHCl2)(CO)2", "note": "Its own record has doubts.", "ωB97M-V": -4.3, "PW6B95-D3(BJ)": -2.8, "PBE0-D3(BJ)": -7.9, "r²SCAN-D4": -5.7}, {"member": "Ir(CH2CHCH2)(CO)2 + SiH4 → IrH(CH2CHCH2)(SiH3)(CO)2", "note": "Its own record has doubts.", "ωB97M-V": -0.5, "PW6B95-D3(BJ)": 1.2, "PBE0-D3(BJ)": -3.4, "r²SCAN-D4": -2.4}], "agreement": {"margin": 4.0, "all methods": {"on_each_member's_sign": {"agree": 9, "disagree": 0, "too_close_to_tell": 2}, "on_each_pair's_order": {"agree": 44, "disagree": 7, "too_close_to_tell": 4}}, "PW6B95-D3(BJ) against ωB97M-V": {"on_each_member's_sign": {"agree": 9, "disagree": 0, "too_close_to_tell": 2}, "on_each_pair's_order": {"agree": 48, "disagree": 2, "too_close_to_tell": 5}, "mean_difference": 3.63, "mean_absolute_difference_as_percent_of_the_mean_size": 8.1, "mean_absolute_difference_in_changes_between_members_as_percent_of_their_mean_size": 10.5}, "PBE0-D3(BJ) against ωB97M-V": {"on_each_member's_sign": {"agree": 10, "disagree": 0, "too_close_to_tell": 1}, "on_each_pair's_order": {"agree": 49, "disagree": 0, "too_close_to_tell": 6}, "mean_difference": -5.24, "mean_absolute_difference_as_percent_of_the_mean_size": 7.1, "mean_absolute_difference_in_changes_between_members_as_percent_of_their_mean_size": 6.5}, "r²SCAN-D4 against ωB97M-V": {"on_each_member's_sign": {"agree": 10, "disagree": 0, "too_close_to_tell": 1}, "on_each_pair's_order": {"agree": 46, "disagree": 4, "too_close_to_tell": 5}, "mean_difference": -11.5, "mean_absolute_difference_as_percent_of_the_mean_size": 15.6, "mean_absolute_difference_in_changes_between_members_as_percent_of_their_mean_size": 15.4}}}]}